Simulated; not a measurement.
{"series": "Ordered monolayers: R = 1H,1H,2H,2H-perfluorodecyl; bare Cu₂O(111); 3.23 molecules per nm²", "what_changes": "the head", "about": "These values are gathered from the members' own records, and the series may have further members that aren't given here. A pair of members is compared in the methods that have both. The methods disagree on it if two put it in opposite orders, each by more than any stated margin, and it's otherwise too close to tell if one is within that margin. Signs are counted likewise. A percentage is null where the mean size is within the margin. Agreement between methods doesn't show that they're right.", "quantities": [{"quantity": "the energy of the equation, per molecule, in eV", "methods_and_checks": ["Plane-wave PAW DFT in VASP 6.6.1, at 0 K with no vibrations. rev-vdW-DF2 relaxed the structures, and r²SCAN+rVV10, optB88-vdW and BEEF-vdW are single points on those. These calculations missed our marks against measured monolayers, as their changes of work function are off by 69 to 87%, mostly too negative, and their energies are unchecked. A second, harder search of 55 random layers found a packing over 0.1 eV lower for 3 of them, by up to 0.3 eV (16%). It moved their changes of work function, which depend strongly on the packing, by about 0.14 eV (12%) on average, and by up to 1.6 eV."], "members": [{"member": "R–COOH → RCOO* + H*", "note": "One of the face's Cu has moved by 1.7 Å under the layer, and the values include that change of the face.", "rev-vdW-DF2": -2.19, "r²SCAN+rVV10": -2.47, "optB88-vdW": -2.75, "BEEF-vdW": -2.2}, {"member": "R–NH₂ → RNH₂*", "note": "One of the face's Cu has moved by 1.5 Å under the layer, and the values include that change of the face.", "rev-vdW-DF2": -2.31, "r²SCAN+rVV10": -2.64, "optB88-vdW": -2.89, "BEEF-vdW": -2.23}, {"member": "R–OH → RO* + H*", "note": "Protons moved as it relaxed. In each cell the molecules have given none to the face, where by the equation they give 1. The values are of the relaxed structure. One of the face's Cu has moved by 1.4 Å under the layer, and the values include that change of the face.", "rev-vdW-DF2": -1.83, "r²SCAN+rVV10": -2.15, "optB88-vdW": -2.41, "BEEF-vdW": -1.81}, {"member": "R–PO(OH)₂ → RPO₃H* + H*", "note": "One of the face's Cu has moved by 1.4 Å under the layer, and the values include that change of the face.", "rev-vdW-DF2": -2.87, "r²SCAN+rVV10": -3.22, "optB88-vdW": -3.53, "BEEF-vdW": -2.89}, {"member": "R–SH → RS* + H*", "note": "One of the face's Cu has moved by 1.8 Å under the layer, and the values include that change of the face.", "rev-vdW-DF2": -2.37, "r²SCAN+rVV10": -2.77, "optB88-vdW": -2.91, "BEEF-vdW": -2.35}, {"member": "R–SO₃H → RSO₃* + H*", "note": "One of the face's Cu has moved by 1.5 Å under the layer, and the values include that change of the face.", "rev-vdW-DF2": -2.82, "r²SCAN+rVV10": -3.22, "optB88-vdW": -3.49, "BEEF-vdW": -2.88}], "agreement": {"margin": 0.1, "all methods": {"on_each_member's_sign": {"agree": 6, "disagree": 0}, "on_each_pair's_order": {"agree": 12, "disagree": 0, "too_close_to_tell": 3}}, "r²SCAN+rVV10 against rev-vdW-DF2": {"on_each_member's_sign": {"agree": 6, "disagree": 0}, "on_each_pair's_order": {"agree": 13, "disagree": 0, "too_close_to_tell": 2}, "mean_difference": -0.347, "mean_absolute_difference_as_percent_of_the_mean_size": 14.5, "mean_absolute_difference_in_changes_between_members_as_percent_of_their_mean_size": 12.0}, "optB88-vdW against rev-vdW-DF2": {"on_each_member's_sign": {"agree": 6, "disagree": 0}, "on_each_pair's_order": {"agree": 13, "disagree": 0, "too_close_to_tell": 2}, "mean_difference": -0.598, "mean_absolute_difference_as_percent_of_the_mean_size": 24.9, "mean_absolute_difference_in_changes_between_members_as_percent_of_their_mean_size": 13.3}, "BEEF-vdW against rev-vdW-DF2": {"on_each_member's_sign": {"agree": 6, "disagree": 0}, "on_each_pair's_order": {"agree": 12, "disagree": 0, "too_close_to_tell": 3}, "mean_difference": 0.005, "mean_absolute_difference_as_percent_of_the_mean_size": 1.5, "mean_absolute_difference_in_changes_between_members_as_percent_of_their_mean_size": 11.9}}}, {"quantity": "the change of work function, in eV", "methods_and_checks": ["Plane-wave PAW DFT in VASP 6.6.1, at 0 K with no vibrations. rev-vdW-DF2 relaxed the structures, and r²SCAN+rVV10, optB88-vdW and BEEF-vdW are single points on those. These calculations missed our marks against measured monolayers, as their changes of work function are off by 69 to 87%, mostly too negative, and their energies are unchecked. A second, harder search of 55 random layers found a packing over 0.1 eV lower for 3 of them, by up to 0.3 eV (16%). It moved their changes of work function, which depend strongly on the packing, by about 0.14 eV (12%) on average, and by up to 1.6 eV."], "members": [{"member": "R–COOH → RCOO* + H*", "note": "One of the face's Cu has moved by 1.7 Å under the layer, and the values include that change of the face.", "rev-vdW-DF2": 0.65, "r²SCAN+rVV10": 0.63, "optB88-vdW": 0.66, "BEEF-vdW": 0.77}, {"member": "R–NH₂ → RNH₂*", "note": "One of the face's Cu has moved by 1.5 Å under the layer, and the values include that change of the face.", "rev-vdW-DF2": -1.0, "r²SCAN+rVV10": -1.02, "optB88-vdW": -1.01, "BEEF-vdW": -0.95}, {"member": "R–OH → RO* + H*", "note": "Protons moved as it relaxed. In each cell the molecules have given none to the face, where by the equation they give 1. The values are of the relaxed structure. One of the face's Cu has moved by 1.4 Å under the layer, and the values include that change of the face.", "rev-vdW-DF2": -0.39, "r²SCAN+rVV10": -0.42, "optB88-vdW": -0.4, "BEEF-vdW": -0.34}, {"member": "R–PO(OH)₂ → RPO₃H* + H*", "note": "One of the face's Cu has moved by 1.4 Å under the layer, and the values include that change of the face.", "rev-vdW-DF2": 0.38, "r²SCAN+rVV10": 0.4, "optB88-vdW": 0.39, "BEEF-vdW": 0.54}, {"member": "R–SH → RS* + H*", "note": "One of the face's Cu has moved by 1.8 Å under the layer, and the values include that change of the face.", "rev-vdW-DF2": -0.43, "r²SCAN+rVV10": -0.41, "optB88-vdW": -0.43, "BEEF-vdW": -0.31}, {"member": "R–SO₃H → RSO₃* + H*", "note": "One of the face's Cu has moved by 1.5 Å under the layer, and the values include that change of the face.", "rev-vdW-DF2": 0.54, "r²SCAN+rVV10": 0.54, "optB88-vdW": 0.55, "BEEF-vdW": 0.71}], "agreement": {"margin": 0.3, "all methods": {"on_each_member's_sign": {"agree": 6, "disagree": 0}, "on_each_pair's_order": {"agree": 11, "disagree": 0, "too_close_to_tell": 4}}, "r²SCAN+rVV10 against rev-vdW-DF2": {"on_each_member's_sign": {"agree": 6, "disagree": 0}, "on_each_pair's_order": {"agree": 11, "disagree": 0, "too_close_to_tell": 4}, "mean_difference": -0.005, "mean_absolute_difference_as_percent_of_the_mean_size": 3.2, "mean_absolute_difference_in_changes_between_members_as_percent_of_their_mean_size": 3.3}, "optB88-vdW against rev-vdW-DF2": {"on_each_member's_sign": {"agree": 6, "disagree": 0}, "on_each_pair's_order": {"agree": 11, "disagree": 0, "too_close_to_tell": 4}, "mean_difference": 0.00167, "mean_absolute_difference_as_percent_of_the_mean_size": 1.5, "mean_absolute_difference_in_changes_between_members_as_percent_of_their_mean_size": 1.4}, "BEEF-vdW against rev-vdW-DF2": {"on_each_member's_sign": {"agree": 6, "disagree": 0}, "on_each_pair's_order": {"agree": 11, "disagree": 0, "too_close_to_tell": 4}, "mean_difference": 0.112, "mean_absolute_difference_as_percent_of_the_mean_size": 19.8, "mean_absolute_difference_in_changes_between_members_as_percent_of_their_mean_size": 7.8}}}]}